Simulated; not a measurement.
{"property": "nucleation of a metal on a surface: a small cluster, flat against heaped", "metal": "Sb", "atoms": 5, "substrate": "β-Si₃N₄(10-10) with 4.5 NH₂ and 4.5 NH per nm²", "series": ["Sb clusters on β-Si₃N₄(10-10) with 4.5 NH₂ and 4.5 NH per nm², by the number of atoms", "Clusters of 5 atoms on β-Si₃N₄(10-10) with 4.5 NH₂ and 4.5 NH per nm², by the metal", "Clusters of 5 Sb atoms, by the substrate"], "slab": "The slab was cut from the bulk crystal, with six planes of Si. Its lowest layers are held at the bulk's places, and their cut bonds are capped with H. Its top was annealed with the learned potential PET-MAD-S 1.6, and r²SCAN+rVV10 then chose among several forms. Its cell has 120 atoms.", "method": "Plane-wave PAW DFT, with a dipole correction, a 2×2 k-mesh and 0.03 eV of Gaussian smearing, from which the energies are extrapolated to none. r²SCAN+rVV10 (cutoff 510 eV) chose the structures. PBEsol (510 eV) and rev-vdW-DF2 (510 eV) relaxed those again wherever they give a value, with no wider search. All are on r²SCAN+rVV10's lattice. In the DFT code each final energy had a search for lower electronic states with collinear spins, which doesn't try every magnetic order. There is no spin–orbit, zero-point or thermal term, and no vibrations were calculated. The free atom is in each method's lowest state, which needn't be the real atom's.", "search": "The learned potentials PET-MAD-S v1.6.0 and PET-OMat-S v1.0.0 (with D3) and a third one relaxed 490 random, grown and altered starts, and any that split or came within 4.3 Å of its periodic image was dropped. r²SCAN+rVV10 at 450 eV on a 1×1 k-mesh shifted off Γ began to relax 17 of their low structures, and went on with 4, of which 2 had the full settings. A potential also chose some of the relaxations' steps, but every structure here ends on DFT's own forces (at most 0.06 eV/Å, or 0.08 in the other relaxed methods).", "definitions": "A cluster is heaped if an atom sits on top of others, or stands over 1.2 Å above one and clearly further from the slab, so an upright one counts. Any other is called flat, and can be tilted, puckered or even three-dimensional. Either may be a saddle. One under which a bond of the slab has parted counts apart, as reacted. Reactions, alloying and defects weren't searched for. But for their difference, the energies are of the lower of flat and heaped, and a positive binding is a gain.", "known_errors": "This method missed our own marks against measurements. In r²SCAN+rVV10, dimers' binding on metals had a median error of 47% (0.09 eV; always guessing the measured median gives 34%), too strong in 6 of 14, with the right sign in 10 of 11 changes over 0.1 eV. Lone atoms' binding, nearly all on metals, had a median error of 26% (0.53 eV; always guessing the measured median gives 15%), too strong in 21 of 26, with the right sign in 48 of 62 changes over 0.1 eV. Whether the flat cluster of six is the lower gave the observed wetting in 50 of 59 pairs, and wrongly said 'wets' in 9 and 'does not wet' in 0, while guessing that metals alone are wetted gets 50. No nitride, silica or passivated face was among these. A search of twice the effort from another seed, on 25 random pairs of this sort, ended over 0.1 eV lower for 8 of 129 structures and as much higher for 1 (by at most 1.2 eV, or 11% of that one's binding against free atoms). It found 6 forms that the first hadn't, and missed 3. With a denser mesh (and a metal one layer thicker) or a wider sheet, the binding per atom of 12 clusters of four against free atoms moved by at most 0.09 eV (2%). Heaped less flat moved by at most 0.11 eV (10% of its mean size), but for one case whose new search missed the lowest heap, by 2.0 eV.", "energies_eV": {"binding per atom, against lone adatoms": {"r²SCAN+rVV10": 1.87, "PBEsol": 1.96, "rev-vdW-DF2": 1.85}, "binding of the last atom, against a lone adatom": {"r²SCAN+rVV10": 1.22, "PBEsol": 1.29, "rev-vdW-DF2": 1.18}, "binding per atom, against free atoms": {"r²SCAN+rVV10": 2.28, "PBEsol": 2.52, "rev-vdW-DF2": 2.42}, "binding against two clusters, of 3 and 2 atoms": {"r²SCAN+rVV10": 1.37, "PBEsol": 1.42, "rev-vdW-DF2": 1.21}}, "agreement_on_the_sign": {"binding per atom, against lone adatoms": "all 3 methods agree"}, "forms_not_found": {"flat": "Of the flat structures that r²SCAN+rVV10 followed, 6 became heaped."}, "structures_in_r²SCAN+rVV10": {"surface_cell_ang": [[11.56, 0.0], [-1.57, 11.45]], "heaped": {"shape": "three-dimensional", "raised_atoms": 2, "distances_between_neighbours_ang": [2.83, 2.83, 2.83, 2.85, 2.87, 2.87, 2.88], "each_atom's_nearest_in_the_slab_ang": ["H 3.13, H 3.14, H 3.33, H 3.44", "H 3.13, H 3.30", "H 2.99, H 3.13, H 3.32, H 3.39", "H 3.46", "H 4.38"], "heights_over_the_clean_slab's_highest_atom_but_H_ang": [1.34, 2.9, 1.11, 3.43, 3.9], "largest_move_of_a_slab_atom_but_H_ang": 0.03, "bader_charge_e": 0.05, "atoms'_Hirshfeld_moments_muB": [0.0, 0.1, 0.1, 0.8, 0.0], "moment_of_the_cell_muB": 1.0, "highest_filled_and_lowest_empty_level_on_the_mesh_from_the_vacuum_eV": [-4.78, -3.46], "binding_within_the_cluster_lifted_off_and_frozen_eV": 10.58, "binding_of_that_frozen_cluster_to_the_slab_eV": 0.83, "distance_to_its_periodic_image_ang": 8.0, "atoms_from_its_middle_ang": ["Sb 0.90 -1.15 -1.20", "Sb -1.52 -1.25 0.37", "Sb -1.09 0.89 -1.42", "Sb 2.17 0.29 0.89", "Sb -0.46 1.22 1.36"], "nearest_slab_atoms_ang": ["H -2.63 1.44 -3.92", "H -0.26 -0.59 -4.05", "H -3.54 -1.58 -2.00", "H 1.78 -2.39 -3.94", "H -1.28 -3.52 -2.02", "H -0.10 3.98 -2.14", "H 2.06 1.95 -2.14"]}}, "lone_adatom": {"binding_against_the_free_atom_eV": {"r²SCAN+rVV10": 0.41, "PBEsol": 0.56, "rev-vdW-DF2": 0.57}, "in_r²SCAN+rVV10": {"each_atom's_nearest_in_the_slab_ang": ["N 2.25"], "heights_over_the_clean_slab's_highest_atom_but_H_ang": [0.83], "largest_move_of_a_slab_atom_but_H_ang": 0.19, "bader_charge_e": -0.09, "atoms'_Hirshfeld_moments_muB": [0.8], "moment_of_the_cell_muB": 1.0, "highest_filled_and_lowest_empty_level_on_the_mesh_from_the_vacuum_eV": [-3.55, -2.62]}}, "free_atom's_unpaired_electrons": {"r²SCAN+rVV10": 3.0, "PBEsol": 3.0, "rev-vdW-DF2": 3.0, "HSE06+D3(BJ)": 3.0}, "clean_slab_in_r²SCAN+rVV10": {"band_edges_from_the_vacuum_on_a_2x2_mesh_through_Gamma_eV": [-4.8, -0.71]}, "other_runs": "Those of the lone adatom, the clean slab and the other references are in this pair's record of two atoms, and each smaller cluster's in its own.", "run_times": ["relaxations with a learned potential, and not DFT, 4 runs (125 atoms): 2 to 33 s each on one shared H100.", "search for a cluster's structures on the learned potential PET-MAD-S v1.6.0 (125 atoms): 1,274 s on 8 vCPUs (AMD EPYC).", "search for a cluster's structures on the learned potential PET-OMat-S v1.0.0 (125 atoms): 1,310 s on 8 vCPUs (AMD EPYC).", "r²SCAN+rVV10 points of a first look at a cluster (first steps chosen on PET-MAD-S v1.6.0, corrected to them), in the DFT code, 6 runs (125 atoms): 22 to 30 s each on one H100.", "r²SCAN+rVV10 points of a first look at a cluster (first steps chosen on PET-OMat-S v1.0.0, corrected to them), in the DFT code, 6 runs (125 atoms): 19 to 22 s each on one H100.", "r²SCAN+rVV10 points of a first look at a cluster, in the DFT code, 5 runs (125 atoms): 11 s each on one H100.", "r²SCAN+rVV10 points that relax a cluster, in the DFT code, 3 runs (125 atoms): 11 to 13 s each on one H100.", "r²SCAN+rVV10 points that relax a cluster (first steps chosen on PET-OMat-S v1.0.0, corrected to them), in the DFT code (125 atoms): 29 s on one H100.", "r²SCAN+rVV10 points that relax a cluster, with the search for lower states, in the DFT code, 2 runs (125 atoms): 17 to 25 s each on one H100.", "PBEsol points that relax a cluster, with the search for lower states, in the DFT code (125 atoms): 19 s on one H100.", "rev-vdW-DF2 points that relax a cluster, with the search for lower states, in the DFT code (125 atoms): 22 s on one H100.", "r²SCAN+rVV10 single points of a cluster lifted off its slab, with the search for lower states, in the DFT code (5 atoms): 9 s on one H100."]}